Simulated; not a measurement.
{"property": "how strain changes a point defect's energies", "host": "α-quartz", "formula": "SiO2", "defect": "Hf on a site of Si paired with an interstitial H", "symbol": "Hf_Si–H_i", "method": "Plane-wave PAW DFT, in a supercell of 144 sites with one k-point away from Γ, Gaussian smearing of 0.01 eV and no symmetry, at 0 K and without vibrations, dispersion or spin–orbit coupling. Each charge starts from its own lowest site, structure and spin, which a search of many sites, rebonded shapes and random moves had found in r²SCAN and HSE06, without strain and with an older build. HSE06 relaxed the atoms to 0.005 eV/Å without strain, and to 0.01 at each strain of the series. DD-r²SCAN and r²SCAN each moved the atoms again, without strain. Each method has its own lattice and elastic constants, and its cutoff's middle is 510 eV in HSE06, 570 eV in DD-r²SCAN and 570 eV in r²SCAN. DD-r²SCAN is a dielectric-dependent global hybrid on r²SCAN, whose 41.7% of exact exchange is the inverse of r²SCAN's optical permittivity. G₀W₀ gives only the slope of the host's gap, on r²SCAN's orbitals and lattice and among 4×4×2 k-points, and warned that its gap or screening isn't converged. Each relaxed cell was searched for lower electronic states. A strained one starts from the unstrained structure and magnetic order, so another form may come lower under strain. Dipoles come from the stress less the perfect supercell's, averaged over the defect's own symmetry. Charged formation energies have Kumagai and Oba's correction, with r²SCAN's static permittivity and its slope in the strain. Their dipoles take the band edge's own slope, in place of the program's estimated offset.", "known_error": "Against measurements, and as a share of their mean size, HSE06 missed the volumes of 12 dopants in Si, Ge, GaAs and diamond by 20% on average, the pressure shifts of 16 levels in Si, Ge, GaAs and InP by 19%, and the traceless dipoles of 6 defects in Si and diamond by 26%, with every clear sign right. Most of those levels' shifts are largely the band's own. No other host was checked, and so no oxide or nitride.", "definitions": "Strain and stress are positive in tension. The conventional cell's a lies along x and its b in the plane of x and y, and tensors are listed as xx, yy, zz, yz, xz and xy. The elastic dipole is minus the formation energy's slope in the strain, with the atoms' chemical potentials fixed. The relaxation volume is that energy's slope in the pressure, where 1 Å³ is 6.24 meV/GPa. It's the crystal's change of volume at a fixed number of sites. An atom's listed neighbours are only its nearest, and may leave out bonds that are over about a tenth longer. A charged defect's values depend on where its electrons go, and have the Fermi level tied to the valence band's top unless they name the conduction band. Where a strain splits either edge, dipoles and slopes take its mean, while the series takes the highest valence state and the lowest conduction one. Under biaxial strain the crystal is a film on the named plane with a free face, and under uniaxial stress a bar along the named direction with free sides, both by linear elasticity. Slopes are for the printed orientation under each equivalent plane or direction. The series takes at each sign the one that lowers the energy most, as if the defect could turn. Each charge is oriented and turned by itself, so the difference of two charges' printed slopes needn't be a level's. The values hold only for the printed form and its copies under the host's symmetry. Any form on an unlike site or along an unlike bond wasn't strained, though it can lie close in energy and have slopes of the other sign.", "notes": ["In this host relaxation volumes, and the slopes that follow from them, can depend on the supercell's size. In r²SCAN a larger supercell changed 5 of 14 tested states' relaxation volumes in this host by 12 to 26%.", "A charged state's volume from the pressure series' energies is rough in this host. A level that involves a strongly relaxed state can depend on the cell. "], "host_crystal": {"space_group": "P3_221", "a_b_c_Å": {"HSE06": [4.982, 4.982, 5.467], "DD-r²SCAN": [4.904, 4.904, 5.392], "r²SCAN": [4.919, 4.919, 5.416]}, "volume_per_atom_Å3": {"HSE06": 13.06, "DD-r²SCAN": 12.48, "r²SCAN": 12.61}, "bulk_modulus_GPa": {"HSE06": 32, "DD-r²SCAN": 36, "r²SCAN": 38}, "elastic_constants_in_HSE06_GPa": {"C11": 87, "C12": -3, "C13": 7, "C14": 20, "C24": -20, "C33": 94, "C44": 55, "C56": 20, "C66": 45}, "band_gap_eV": {"HSE06": 7.7, "DD-r²SCAN": 10.63, "r²SCAN": 6.61}, "gap_under_pressure_meV_per_GPa": {"HSE06": 105.0, "DD-r²SCAN": 129.0, "r²SCAN": 93.1, "G₀W₀": 77.2}, "dipole_to_add_per_unit_charge_for_the_conduction_band_in_HSE06_eV": [3.5, 3.5, 3.0, 0.0, 0.0, 0.0]}, "states": [{"charge": 1, "net_spin_μB": 0, "structure_in_HSE06": {"point_group_within_0.1_Å": "1", "in_words": "One H lies between the sites, with 1 O at 0.98 Å. One Hf has 3 O at 1.89 Å and 1 O at 2.09 Å, and lies 0.16 Å from a site of Si, which in the perfect crystal has 4 neighbours at a mean 1.61 Å. One O has 1 H at 0.98 Å, 1 Si at 1.71 Å and 1 Hf at 2.09 Å, and lies 0.48 Å from a site of O, which in the perfect crystal has 2 neighbours at a mean 1.61 Å. The host's other largest moves are O by 0.43 Å, O by 0.36 Å, O by 0.36 Å and O by 0.33 Å.", "nearest_atoms_Å": ["O 0.24 -0.36 0.46", "H 1.09 0.13 0.37", "Hf -1.33 0.29 -0.76", "Si 0.45 -1.90 1.17", "O -0.27 1.05 -2.13", "O -2.36 1.60 0.13", "O -2.38 -1.14 -1.41", "O -3.24 2.35 2.45", "O -2.80 -3.61 -2.00"]}, "Bader_charges_and_volumes_in_HSE06": "H +0.68 e and 1.7 Å³; Hf +2.73 e and 12.6 Å³; O -1.45 e and 16.3 Å³; the perfect host's O -1.68 e and 18.2 Å³; the perfect host's Si +3.35 e and 2.7 Å³", "elastic_dipole_eV": {"HSE06": [0.1, 7.6, 4.2, 1.6, 1.7, -1.3], "DD-r²SCAN": [-0.4, 8.3, 4.5, 2.0, 2.0, -1.2], "r²SCAN": [-0.3, 8.1, 4.8, 1.9, 2.0, -1.3]}, "relaxation_volume_Å3": {"HSE06": 19.8, "DD-r²SCAN": 18.2, "r²SCAN": 17.5}, "relaxation_volume_with_the_Fermi_level_at_the_conduction_band_Å3": {"HSE06": 36.6, "DD-r²SCAN": 38.9, "r²SCAN": 32.4}, "slopes_of_the_formation_energy": {"meV_per_%_of_biaxial_strain": {"(0 0 1)": {"HSE06": -71, "DD-r²SCAN": -72, "r²SCAN": -67}}, "meV_per_%_of_strain_under_uniaxial_stress": {"[1 0 0]": {"HSE06": 11, "DD-r²SCAN": 27, "r²SCAN": 28}, "[1 1 0]": {"HSE06": -39, "DD-r²SCAN": -41, "r²SCAN": -36}, "[0 1 0]": {"HSE06": -73, "DD-r²SCAN": -79, "r²SCAN": -75}}}}, {"charge": -1, "net_spin_μB": 0, "structure_in_HSE06": {"point_group_within_0.1_Å": "1", "in_words": "One H lies between the sites, with 1 Si at 1.80 Å and 1 Hf at 1.92 Å. One Hf has 1 H at 1.92 Å and 4 O at 1.94 to 1.99 Å, and lies 0.23 Å from a site of Si, which in the perfect crystal has 4 neighbours at a mean 1.61 Å. One O has 1 Si at 1.62 Å and 1 Hf at 1.98 Å, and lies 0.58 Å from a site of O, which in the perfect crystal has 2 neighbours at a mean 1.61 Å. The host's other largest moves are O by 0.60 Å, O by 0.53 Å, O by 0.37 Å and O by 0.37 Å.", "nearest_atoms_Å": ["Hf -0.49 0.63 -0.70", "O 1.01 0.38 0.56", "H -0.54 -1.15 0.02", "Si 1.01 -1.20 0.94", "O -1.60 2.02 0.07", "O 0.59 1.46 -2.13", "O -1.80 -0.30 -1.88", "O -2.46 2.85 2.38", "O -2.48 -1.41 -4.11"]}, "Bader_charges_and_volumes_in_HSE06": "H -0.63 e and 8.5 Å³; Hf +2.66 e and 11.7 Å³; O -1.51 e and 17.7 Å³", "elastic_dipole_eV": {"HSE06": [2.6, 7.5, 7.9, 2.1, -0.2, -1.5], "DD-r²SCAN": [3.9, 8.5, 8.9, 1.7, 0.7, -1.9], "r²SCAN": [3.7, 8.8, 8.4, 1.6, 0.0, -2.0]}, "relaxation_volume_Å3": {"HSE06": 29.4, "DD-r²SCAN": 31.1, "r²SCAN": 28.8}, "relaxation_volume_with_the_Fermi_level_at_the_conduction_band_Å3": {"HSE06": 12.5, "DD-r²SCAN": 10.4, "r²SCAN": 13.9}, "slopes_of_the_formation_energy": {"meV_per_%_of_biaxial_strain": {"(0 0 1)": {"HSE06": -89, "DD-r²SCAN": -110, "r²SCAN": -105}}, "meV_per_%_of_strain_under_uniaxial_stress": {"[1 0 0]": {"HSE06": -9, "DD-r²SCAN": -13, "r²SCAN": -9}, "[1 1 0]": {"HSE06": -46, "DD-r²SCAN": -42, "r²SCAN": -41}, "[0 1 0]": {"HSE06": -73, "DD-r²SCAN": -86, "r²SCAN": -82}}}}], "levels": [{"transition": "(+1/-1)", "above_the_valence_band_eV": {"HSE06": 4.84, "DD-r²SCAN": 6.61, "r²SCAN": 3.95}, "growth_of_its_distance_from_the_valence_band_meV_per_GPa": {"HSE06": 30, "DD-r²SCAN": 40, "r²SCAN": 35}, "growth_of_its_distance_from_the_conduction_band_meV_per_GPa": {"HSE06": 75, "DD-r²SCAN": 89, "r²SCAN": 58}}], "agreement_of_the_methods": "Each of the defect's volumes and slopes has 3 methods. Of the 14 that aren't close to zero, they agree on every sign, and their range is a median 16% of the largest size. They agree on the order of the charges' volumes.", "series_in_HSE06": {"hydrostatic_pressure": {"volume_change_%": [-1.5, 0.0, 1.5], "pressure_GPa": [0.52, 0.0, -0.45], "band_gap_eV": [7.754, 7.702, 7.649], "charge_+1": {"change_in_formation_energy_meV": [60, 0, -55], "the_same_at_the_conduction_band_meV": [112, 0, -108], "mean_distance_from_H_to_its_1_nearest_O_Å": [0.985, 0.985, 0.984], "mean_distance_from_Hf_to_its_4_nearest_O_Å": [1.941, 1.942, 1.942]}, "charge_-1": {"change_in_formation_energy_meV": [91, 0, -86], "mean_distance_from_H_to_its_1_nearest_Si_Å": [1.786, 1.798, 1.804], "mean_distance_from_Hf_to_its_1_nearest_H_Å": [1.916, 1.921, 1.928]}, "(+1/-1)_above_the_valence_band_eV": [4.852, 4.837, 4.821]}, "biaxial_strain_on_(0 0 1)": {"strain_%": [-2.0, -1.0, 0.0, 1.0, 2.0], "stress_GPa": [-1.82, -0.88, 0.0, 0.78, 1.53], "volume_change_per_unit_strain": 1.85, "band_gap_eV": [7.834, 7.768, 7.702, 7.633, 7.55], "rise_of_the_valence_top_beyond_its_mean_slope_meV": [-1, -1, 0, 4, 21], "charge_+1": {"change_in_formation_energy_meV": [136, 69, 0, -68, -127], "the_same_at_the_conduction_band_meV": [268, 135, 0, -138, -279], "mean_distance_from_H_to_its_1_nearest_O_Å": [0.989, 0.986, 0.985, 0.983, 0.981], "mean_distance_from_Hf_to_its_4_nearest_O_Å": [1.94, 1.941, 1.942, 1.942, 1.943]}, "charge_-1": {"change_in_formation_energy_meV": [200, 94, 0, -85, -168], "mean_distance_from_H_to_its_1_nearest_Si_Å": [1.778, 1.792, 1.798, 1.803, 1.801], "mean_distance_from_Hf_to_its_1_nearest_H_Å": [1.905, 1.913, 1.921, 1.932, 1.943]}, "(+1/-1)_above_the_valence_band_eV": [4.869, 4.849, 4.837, 4.828, 4.816]}, "uniaxial_stress_along_[1 0 0]_unless_another_is_named": {"strain_%": [-1.0, 0.0, 1.0], "stress_GPa": [-0.8, 0.0, 0.8], "volume_change_per_unit_strain": 0.89, "band_gap_eV": [7.733, 7.702, 7.657], "rise_of_the_valence_top_beyond_its_mean_slope_meV": [0, 0, 13], "charge_+1": {"direction": ["[1 0 0]", null, "[0 1 0]"], "change_in_formation_energy_meV": [-15, 0, -60], "the_same_at_the_conduction_band_meV": [16, 0, -106], "mean_distance_from_H_to_its_1_nearest_O_Å": [0.985, 0.985, 0.985], "mean_distance_from_Hf_to_its_4_nearest_O_Å": [1.943, 1.942, 1.943]}, "charge_-1": {"direction": ["[1 0 0]", null, "[0 1 0]"], "change_in_formation_energy_meV": [11, 0, -83], "mean_distance_from_H_to_its_1_nearest_Si_Å": [1.779, 1.798, 1.796], "mean_distance_from_Hf_to_its_1_nearest_H_Å": [1.923, 1.921, 1.93]}, "(+1/-1)_above_the_valence_band_eV": [4.85, 4.837, 4.825]}}, "run_times": ["HSE06 relaxation and search for lower states of the perfect supercell, in the DFT code (144 atoms): 24 s on one H200.", "HSE06 relaxation and search for lower states, in the DFT code, 2 runs (145 atoms): 27 to 28 s each on one H100.", "HSE06 relaxations and searches for lower states under strain of the perfect supercell, in the DFT code (144 atoms): 37 s on one H100.", "HSE06 relaxations and searches for lower states under strain of the perfect supercell, in the DFT code, 3 runs (144 atoms): 38 to 68 s each on one H200.", "HSE06 relaxations and searches for lower states under strain, in the DFT code, 2 runs (145 atoms): 154 to 213 s each on one H100.", "DD-r²SCAN relaxation and search for lower states of the perfect supercell, in the DFT code (144 atoms): 47 s on one H200.", "DD-r²SCAN relaxation and search for lower states, in the DFT code, 2 runs (145 atoms): 44 to 46 s each on one H100.", "r²SCAN relaxation and search for lower states of the perfect supercell, in the DFT code (144 atoms): 97 s on 8 vCPUs (AMD EPYC).", "r²SCAN relaxation and search for lower states, in the DFT code, 2 runs (145 atoms): 192 to 205 s each on 8 vCPUs (AMD EPYC 9755)."]}